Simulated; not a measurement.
{"film": "amorphous Ga–Zn oxide (Ga:Zn = 2:1)", "defect": "one H in an oxygen vacancy", "series": "Single H atoms in oxygen vacancies in amorphous Ga–Zn oxide (Ga:Zn = 2:1), from site to site", "method": "Plane-wave PAW DFT in our DFT code, at the one k-point (¼, ¼, ¼) and at the film's own fixed lattice. r²SCAN found the structures, with the middle of a smooth cutoff at 330 eV in the searches and then at 540 eV. HSE06, DD-PBE0 and HISS are single points at those structures, at 510 eV. DD-PBE0 has 1/ε∞ = 0.313 of exact exchange, by the film's calculated ε∞, and HISS is a double range-separated hybrid. An even number of electrons was relaxed without spin, and then tested for a lower magnetic state in r²SCAN, but in the hybrids only at saddles with a narrow gap. \"HSE06, relaxed\" is no single point, but has each structure converged again in HSE06. At each charge DFT relaxed starting structures about the site, and for a full shell that stayed there a learned potential proposed more. The lowest form at the site was taken, which needn't be the lowest in the cell. Where hops were searched, it then settled, step by step, into any lower minimum that it reaches with its electrons kept, either over less than 0.2 eV or, if that minimum is no hop away, by a way no higher than its lowest hop. Values are for the settled form unless they say otherwise. Only forms with the H on metal were searched, and a hydroxyl beside trapped electrons may lie lower. Further electrons count as the defect's if a metal within 4.2 Å of the H has a good share of them, so their trap may be a new bond beside it. Some starts at −1 moved metals or an O by 1 to 3 Å to make room for one, and how fast such a form arises is unknown. The learned potential followed up only the first round of those starts, and only where that gave a new or lower form. A hop moves an O or H by over 1.5 Å to another site, or changes what an H is bonded to. It keeps any trapped electrons at every minimum and saddle on its way, and in r²SCAN has a barrier back of at least 0.15 eV. Its barrier is r²SCAN's highest saddle over the start, with no zero-point energy or correction for images. Where it has several, those within 0.1 eV of that one were tested too, and some lower ones, as where its prefactor is large. Its rate adds the waiting time over any of them that lengthens the wait by a quarter or more in some method. An untested one may still be the slowest. A rate is along that one way, and counts no time in any minimum but the start. A hop's end may fall further. A single hop may be undone, so these aren't the activation energies of diffusion. Climbing-image nudged elastic bands (NEBs) ran towards the likeliest neighbouring minima. A saddle was sought at each hump, and any that converged was relaxed down both sides, until saddles, or NEBs with no hump, joined the two ends, or a few rounds had run. The lowest hops found are given, with each sort of end in turn. Rates are from harmonic transition-state theory with quantum modes and no thermal expansion, times Skodje and Truhlar's tunnelling factor for a parabolic barrier. A prefactor is one saddle's rate divided by exp(−barrier/kT), so it includes the zero-point energy, which the barrier leaves out. Every method's rate has r²SCAN's prefactor, in which any other mode within 15 cm⁻¹ of zero counts as 15. The modes are the whole cell's, at the lower cutoff. Structures and charges are r²SCAN's. In, Ga and Zn count as bonded to O within 2.65, 2.35 and 2.5 Å, and to H within 2.45, 2.2 and 2.25. A bond to O is broken or made if it passes that by 0.15 Å on both sides. Coordinates are in Å from the O, the vacant site, the H or the middle of two H.", "film's_making": "The film is modelled by 8 cubic, periodic and stoichiometric cells of 168 atoms, with no surface and no hydrogen of their own. A learned potential cooled each from a melt, at 10 K/ps from 1,900 to 700 K, at no pressure. r²SCAN relaxed the cells to zero pressure, though a cube keeps a shear stress of about 1 GPa, and aged them: it put a vacancy (neutral, and +2) or a proton at each O, or a hydride beside each metal atom, relaxed, undid that and relaxed again, and kept any form that was over 0.04 eV lower with no O–O or metal–metal bond. A wider search can still find lower ones. A sputtered or ALD film isn't made so, and its structure may differ.", "known_errors": "At 34 sites r²SCAN's search was repeated with twice the effort and another seed. Of their 50 lowest barriers, 37 stayed within 0.05 eV. The rest moved by a median of 24%, and three several-fold, mostly as the defect began in another form. At the full cutoff and with opposite finite differences, 12 hops' r²SCAN prefactors moved by 0.08 of a decade (root mean square; 20%), but the harmonic approximation itself wasn't tested. Converged again in cells eight times as large, in r²SCAN at the lower cutoff, 61 barriers moved by 0.10 eV (root mean square; 12% of their mean), and most where the defect rearranges the film widely. Nine more had saddles whose filled level lay over r²SCAN's conduction edge or within 0.3 eV of it, and at least four of those ionised. Even with their electrons kept at the defect, the nine fell by 25% on average (17% in HSE06 at those structures), and two by over 75%. At the same structures, 31 r²SCAN barriers differed in VASP by 0.05 eV (root mean square; 6%). Against the RPA at the same structures, 36 barriers of defects with H were on average 12% lower in r²SCAN, and 7 to 8% in HSE06 and DD-PBE0, while HISS's scattered by 12%. For 24 of bare vacancies, the root mean square difference was 5% in HSE06 and DD-PBE0, 10% in r²SCAN and 14% in HISS.", "lab_check": "We found no measured barrier or rate that is known to be this defect's, so these values are unchecked. Models of films' anneals and transistors' drift that were built on like calculations have missed their tests against measurements.", "cell": {"atoms": "Ga48 Zn24 O96", "side_Å": 12.79, "film's_density_g/cm³": 5.08}, "site": "cell 5, site 118 (Ga2Zn2), an O that was chosen at random, apart from its cell's others", "charges": [{"charge": "+1", "start": {"vacant_O_site_in_the_perfect_film": {"its_metals_(and_how_many_O_each_has)": "Ga at 1.85 Å (4 O), Ga at 1.92 Å (5 O), Zn at 2.20 Å (6 O), Zn at 2.24 Å (4 O)", "Bader_charge_e": -1.31, "electron's_potential_energy_over_the_mean_at_O_eV": 0.17}, "hydrogen_is": "H on metal", "hydrogen": [{"nearest_O_Å": 2.487, "its_metals": "Ga at 1.60 Å (3 O)", "Bader_charge_e": -0.45}]}, "search": "36 relaxations at neighbouring places, 22 NEBs and 27 saddles", "hops": [{"hop": "from H on metal to a hydroxyl", "saddles_on_the_way": 1, "H_moves_Å": [1.32], "film's_change": {"furthest_move": "Zn by 0.40 Å"}, "saddle": {"its_unstable_mode_moves_most": "H", "hydrogen": [{"nearest_O_Å": 1.291, "next_O_Å": 2.59, "between_those_O_Å": 2.68, "nearest_O's_metals": "Zn at 1.94 Å (4 O), Ga at 1.96 Å (4 O), Zn at 1.99 Å (3 O)", "Bader_charge_e": 0.1}], "atoms_within_3.5_Å_of_the_moving_H_xyz": "H 0.00 0.00 0.00; O 0.69 0.52 -0.95; Ga -0.82 -0.38 1.90; Ga -2.00 -0.64 -0.42; Zn 0.54 2.20 0.01; Zn 2.06 -0.90 -0.71; O -1.13 -1.11 -2.04; Ga -0.18 0.30 -2.70; O -2.53 0.22 1.26; O 1.20 -2.56 -0.55; O 2.11 1.31 1.89; Zn 0.59 -2.78 1.34; O -1.23 3.05 -0.40; O 1.70 -1.60 2.50; O -1.09 -2.24 2.39; O -2.57 -2.32 0.11", "imaginary_wavenumber_cm⁻¹": 1292}, "end": {"hydrogen_is": "a hydroxyl", "hydrogen": [{"nearest_O_Å": 1.004, "next_O_Å": 2.33, "between_those_O_Å": 2.69, "nearest_O's_metals": "Zn at 2.00 Å (4 O), Ga at 2.04 Å (4 O), Zn at 2.08 Å (3 O)", "Bader_charge_e": 0.5}], "trapped_electrons": {"of_the_highest_filled_level": "Ga with 3 O has 21% (and gains 0.73 e), Ga with 4 O has 9% (and gains 0.35 e)", "closest_of_those_metals": "Ga–Ga at 2.53 Å, against 2.72 in the perfect film"}}, "end_over_the_start_eV": {"r²SCAN": 1.02, "HSE06": 1.0, "DD-PBE0": 1.08, "HISS": 1.26, "HSE06, relaxed": 1.0}, "barrier_eV": {"r²SCAN": 1.28, "HSE06": 1.32, "DD-PBE0": 1.4, "HISS": 1.58, "HSE06, relaxed": 1.32}, "barrier's_range_across_methods": {"eV": 0.3, "percent_of_their_mean": 22}, "repeats": [{"method": "r²SCAN in VASP 6.6.1, with its usual PAW potentials (In_d, Ga_d, Zn, O and H), at 600 eV and at the same k-point and structures. Where a filled level lies within 0.5 eV of the conduction edge, the lower of a singlet and a triplet is taken. A charged cell's PBEsol start warns of BRMIX, as it begins from neutral atoms.", "barrier_eV": 1.24}], "zero-point_change_eV": -0.09, "rates": {"100 °C": {"prefactor_THz": 720.0, "log10_of_the_rate_per_second": {"r²SCAN": -2.4, "HSE06": -2.9, "DD-PBE0": -4.1, "HISS": -6.5, "HSE06, relaxed": -3.0}, "range_in_decades": 4.1, "H's_rate_over_D's": 3.3}, "250 °C": {"prefactor_THz": 250.0, "log10_of_the_rate_per_second": {"r²SCAN": 2.1, "HSE06": 1.7, "DD-PBE0": 0.9, "HISS": -0.9, "HSE06, relaxed": 1.7}, "range_in_decades": 2.9, "H's_rate_over_D's": 2.2}, "400 °C": {"prefactor_THz": 160.0, "log10_of_the_rate_per_second": {"r²SCAN": 4.6, "HSE06": 4.3, "DD-PBE0": 3.7, "HISS": 2.3, "HSE06, relaxed": 4.3}, "range_in_decades": 2.3, "H's_rate_over_D's": 1.8}}}, {"hop": "from H on metal to a hydroxyl", "saddles_on_the_way": 1, "H_moves_Å": [2.73], "film's_change": {"furthest_move": "Zn by 0.80 Å", "move_over_0.5_Å": "2 Zn and 1 Ga", "bonds_broken": "2 Zn–O", "bonds_made": "2 Ga–O and 1 Zn–O"}, "saddle": {"its_unstable_mode_moves_most": "H", "hydrogen": [{"nearest_O_Å": 1.301, "next_O_Å": 2.56, "between_those_O_Å": 3.06, "nearest_O's_metals": "Ga at 1.91 Å (4 O), Ga at 1.96 Å (5 O), Zn at 2.09 Å (5 O)", "its_metals": "Ga at 1.87 Å (3 O)", "Bader_charge_e": 0.13}], "atoms_within_3.5_Å_of_the_moving_H_xyz": "H 0.00 0.00 0.00; O 1.06 0.62 0.44; Ga -1.60 -0.84 0.48; Zn -0.49 1.61 -1.57; Ga 2.12 -0.96 0.59; Ga 0.21 1.79 1.77; O -1.45 0.07 2.10; O -0.80 2.46 0.31; O 0.89 -2.23 1.09; Zn 0.92 -1.27 -2.14; O 0.06 0.29 -2.79; O 2.60 -1.06 -1.18; Zn 2.53 2.03 -0.01; O -3.29 -0.26 -0.33; Zn -0.29 -3.30 -0.09; O 1.21 2.76 -1.52; O -1.97 -2.71 0.91", "imaginary_wavenumber_cm⁻¹": 1296}, "end": {"hydrogen_is": "a hydroxyl", "hydrogen": [{"nearest_O_Å": 0.969, "next_O_Å": 2.17, "between_those_O_Å": 2.89, "nearest_O's_metals": "Ga at 1.95 Å (4 O), Zn at 2.06 Å (4 O), Ga at 2.06 Å (5 O)", "Bader_charge_e": 0.58}], "trapped_electrons": {"of_the_highest_filled_level": "Ga with 3 O has 27% (and gains 0.77 e), Ga with 4 O has 13% (and gains 0.36 e)", "closest_of_those_metals": "Ga–Ga at 2.45 Å, against 2.72 in the perfect film"}}, "end_over_the_start_eV": {"r²SCAN": 0.84, "HSE06": 0.91, "DD-PBE0": 1.02, "HISS": 1.21, "HSE06, relaxed": 0.91}, "barrier_eV": {"r²SCAN": 1.47, "HSE06": 1.56, "DD-PBE0": 1.68, "HISS": 1.86, "HSE06, relaxed": 1.57}, "barrier's_range_across_methods": {"eV": 0.39, "percent_of_their_mean": 24}, "zero-point_change_eV": -0.1, "rates": {"100 °C": {"prefactor_THz": 1100.0, "log10_of_the_rate_per_second": {"r²SCAN": -4.8, "HSE06": -6.1, "DD-PBE0": -7.6, "HISS": -10.1, "HSE06, relaxed": -6.1}, "range_in_decades": 5.3, "H's_rate_over_D's": 4.1}, "250 °C": {"prefactor_THz": 290.0, "log10_of_the_rate_per_second": {"r²SCAN": 0.3, "HSE06": -0.6, "DD-PBE0": -1.7, "HISS": -3.5, "HSE06, relaxed": -0.6}, "range_in_decades": 3.8, "H's_rate_over_D's": 2.2}, "400 °C": {"prefactor_THz": 180.0, "log10_of_the_rate_per_second": {"r²SCAN": 3.2, "HSE06": 2.5, "DD-PBE0": 1.7, "HISS": 0.3, "HSE06, relaxed": 2.5}, "range_in_decades": 2.9, "H's_rate_over_D's": 1.8}}}, {"hop": "H moves among the metals", "saddles_on_the_way": 1, "H_moves_Å": [3.43], "film's_change": {"furthest_move": "O by 1.37 Å", "move_over_0.5_Å": "1 O", "bonds_broken": "1 Zn–O", "bonds_made": "1 Ga–O"}, "saddle": {"its_unstable_mode_moves_most": "H", "hydrogen": [{"nearest_O_Å": 2.27, "its_metals": "Zn at 1.59 Å (2 O), Zn at 1.91 Å (4 O)", "Bader_charge_e": -0.38}], "atoms_within_3.5_Å_of_the_moving_H_xyz": "H 0.00 0.00 0.00; Zn 0.77 -1.21 -0.69; Zn -0.87 1.67 -0.28; O -1.75 0.37 -1.40; O 1.09 1.01 1.85; Ga 1.82 -0.66 1.81; O 2.51 -0.98 0.13; O 0.51 -1.92 2.25; O -0.03 -2.90 -0.84; O 0.81 2.91 -0.30; O -1.09 2.60 1.58; Ga -2.50 -0.82 2.04; Zn -0.51 -3.13 1.07; Ga -3.11 -0.87 -1.00; Zn 2.34 2.27 1.23", "imaginary_wavenumber_cm⁻¹": 229}, "end": {"hydrogen_is": "H on metal", "hydrogen": [{"nearest_O_Å": 2.508, "its_metals": "Zn at 1.54 Å (2 O)", "Bader_charge_e": -0.39}]}, "end_over_the_start_eV": {"r²SCAN": 1.35, "HSE06": 1.41, "DD-PBE0": 1.46, "HISS": 1.53, "HSE06, relaxed": 1.41}, "barrier_eV": {"r²SCAN": 2.23, "HSE06": 2.28, "DD-PBE0": 2.3, "HISS": 2.36, "HSE06, relaxed": 2.27}, "barrier's_range_across_methods": {"eV": 0.13, "percent_of_their_mean": 6}, "zero-point_change_eV": -0.01, "rates": {"100 °C": {"prefactor_THz": 23.0, "log10_of_the_rate_per_second": {"r²SCAN": -16.8, "HSE06": -17.4, "DD-PBE0": -17.7, "HISS": -18.5, "HSE06, relaxed": -17.3}, "range_in_decades": 1.7, "H's_rate_over_D's": 1.4}, "250 °C": {"prefactor_THz": 23.0, "log10_of_the_rate_per_second": {"r²SCAN": -8.1, "HSE06": -8.6, "DD-PBE0": -8.8, "HISS": -9.4, "HSE06, relaxed": -8.5}, "range_in_decades": 1.2, "H's_rate_over_D's": 1.3}, "400 °C": {"prefactor_THz": 22.0, "log10_of_the_rate_per_second": {"r²SCAN": -3.4, "HSE06": -3.7, "DD-PBE0": -3.9, "HISS": -4.3, "HSE06, relaxed": -3.7}, "range_in_decades": 1.0, "H's_rate_over_D's": 1.3}}}]}], "note_on_the_runs": "A run of rough relaxations has up to four, with the time of all and the steps of the longest.", "run_times": ["rough r²SCAN relaxations of a search, in our DFT code, 9 runs (168 atoms): 456 to 1,656 s each on 4 vCPUs (AMD EPYC, Intel Xeon).", "rough r²SCAN bands, with their saddles and descents, in our DFT code, 22 runs (168 atoms): 324 to 3,217 s each on 4 vCPUs (AMD EPYC, Intel Xeon).", "r²SCAN saddle search and single point, in our DFT code, 3 runs (168 atoms): 183 to 367 s each on 8 vCPUs (AMD EPYC, Intel Xeon).", "single points in HSE06, DD-PBE0, HISS, with the search for lower states, in our DFT code, 6 runs (168 atoms): 39 to 59 s each on one H100.", "HSE06 saddle search and single point, in our DFT code, 3 runs (168 atoms): 28 to 29 s each on one H100.", "r²SCAN relaxation and single point, in our DFT code, 3 runs (168 atoms): 161 to 240 s each on 8 vCPUs (AMD EPYC, Intel Xeon).", "HSE06 relaxation and single point, in our DFT code, 3 runs (168 atoms): 21 to 23 s each on one H100.", "the whole cell's rough r²SCAN force constants, by finite differences, in our DFT code, 3 runs (168 atoms): 3,632 to 8,557 s each on 16 vCPUs (AMD EPYC, AMD EPYC 9755).", "the whole cell's rough r²SCAN force constants, by finite differences, in our DFT code (168 atoms): 10,767 s on 4 vCPUs (AMD EPYC)."]}